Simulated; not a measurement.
{"reaction": "MoO2Br2 + HOSiH2OSiH2OH → MoO(OSiH2OSiH2OH)(OH)Br2", "site": "HOSiH2OSiH2OH stands for a pair of neighbouring silanols. The surface is silica.", "what": "Addition across Mo=O. It breaks H–O, and makes Mo–O and H–O.", "about": "In area-selective deposition, unwanted growth often starts at a few sites or flaws of the surface that should stay bare. This is one first reaction at such a site, of a precursor, a fragment of one, an inhibitor, a co-reactant or a by-product. The second reactant is a small molecule that stands for one site of a surface, and its other groups only cap the bonds that would go on into the solid. It's free in the gas, so it lacks the solid's stiffness, crowding and neighbouring sites, and a cap that bends round and binds can set a value or a trend. Each molecule is taken as a monomer, though some dimerise, as many of Al's do. The entropies and rates are those of two free molecules, so they don't give a chance of sticking to a surface. The reaction was listed by rule, so the same pair may react faster in another way, and its molecules may never have been made. A complex may be held by a cap, and needn't be the lowest. Formulas show which atoms were joined at the start, and no multiple bonds.", "method": {"program": "PySCF 2.15.1, in Gaussian basis sets with density fitting. Elements beyond Kr have scalar-relativistic core potentials, and lighter ones no relativity.", "search": "The learned potential OrbMol-v2 searched each molecule's shapes, conformers and spins. It sought the path from random guesses with the bonds half made, and by drawing the free molecules together, and followed each saddle down on both sides. Isomers of one complex are taken to interconvert freely.", "structures": "The lowest few forms of each molecule and the lowest path's saddles were relaxed in ωB97X-D3(BJ), in def2-TZVP with def2-SVP on C and H. So were that path's intermediates, and the reactants' complex and the deepest one where the potential binds them by over 34 kJ/mol, in one whole spin. That functional also gave the harmonic vibrations (by finite differences), the dipoles, the Mayer bond orders and the Hirshfeld charges, whose free atoms are spherical, spin-restricted Hartree–Fock ones.", "energies": "Single points on those structures in def2-TZVPD, with no counterpoise correction. ωB97M-V is the main method, and each molecule has the spin that is lowest in it. Open shells are unrestricted, and so is a singlet saddle, pair's complex or molecule with a partly filled d shell, where ωB97X-D3(BJ) finds that lower. Those states were tested for stability only in that functional, from which the others start. The d⁰ molecules of Cr, Ru and Os were tested too, unless a doubt says otherwise, but are taken as open shells only where all four functionals prefer that by 8 kJ/mol or more, since exact exchange favours it. Other singlet molecules are restricted and untested. r²SCAN has no exact exchange, and usually puts barriers too low. Spin–orbit coupling is left out, but for the levels of free O, OH and halogen atoms, which are from separate first-order PBE0 runs in our DFT code.", "thermal_terms": "Ideal gases at 1 bar, of rigid rotors with unscaled harmonic vibrations, each in one conformer. The entropy of modes under about 100 cm⁻¹ is damped by Grimme's formula. All the methods share these terms.", "rates": "Transition-state theory from the free reactants over each saddle, with Eckart's tunnelling. That is in series with their meeting, as hard spheres 5 Å across, and with the products' parting, by detailed balance with such a meeting (or for a single product, with its falling apart at kT/h). They're forward rates, in the limit of high pressure, with any complex in a steady state. An error of 10 kJ/mol changes one eightfold at 300 °C. The shared entropies' error can be tenfold too, and isn't in the spread."}, "known_errors": ["Against measurements on small molecules, ωB97M-V missed three of our five marks. Its reaction enthalpies are off by 7 kJ/mol on average (8%) in 27 cases with no transition metal, which passed, and by 20 (24%) in 14 with one, which missed. Its 16 rates of abstraction are off threefold on average, which passed. Its 12 other rates are off twentyfold, and their changes between like cases by 106%, which missed. The worst are its only two of transition metals: Ti(NMe2)4 with NH3 is ten million times too slow, for no known reason, and Fe(CO)4 with H2, which changes spin, 20,000 times too fast. Its 20 activation energies are off by 7 kJ/mol (42%), which missed. In that order CCSD(T), which lacks that Ti case, is off by 6%, 16%, elevenfold, eightfold and 21%. Four more cases have no calculated rate. Nearly all the rates are of silanes and germanes, and none is of Mo, W, Ru, Rh or Ir, nor of an exchange between centres, a silylation, an addition to an oxo or a transfer of O.", "In 47 random cases with a rate, most of them small, a separate search from other random starts gave one over ten times higher in 1 (2%), by 300,000 times, and over ten times lower in 2.", "DFT refines only the potential's lowest saddle for a stage, unless that fails. ", "No site's model was checked against a measurement on a surface. So a small difference between two sites may be chance."], "molecules": {"MoO2Br2": {"spin": "singlet", "charges_e": ["Mo +0.83"], "dipole_D": 1.25, "symmetry_number": 2}, "HOSiH2OSiH2OH": {"spin": "singlet", "reacting_bonds": ["H–O 0.97 Å, order 0.93"], "dipole_D": 2.44, "symmetry_number": 1}, "MoO(OSiH2OSiH2OH)(OH)Br2": {"spin": "singlet", "reacting_bonds": ["Mo–O 1.85 Å, order 0.95", "H–O 0.97 Å, order 0.92"], "charges_e": ["Mo +0.90"], "dipole_D": 4.05, "symmetry_number": 1}}, "the_parted_bond_in_the_product": "H–O 3.24 Å, order 0.00", "reaction_enthalpy_at_298_K_kJ_mol": {"ωB97M-V": -50.7, "PW6B95-D3(BJ)": -54.0, "PBE0-D3(BJ)": -48.2, "r²SCAN-D4": -50.8, "range": "5.8 kJ/mol, 11% of their mean size", "signs": "agree"}, "of_which_zero_point_kJ_mol": 7.1, "reaction_entropy_at_298_K_J_mol_K": -210.7, "ωB97M-V_reaction_free_energy_at_1_bar_kJ_mol": {"100 °C": 27.9, "200 °C": 48.7, "300 °C": 69.3, "400 °C": 89.6}, "paths": [{"whole_spin": "singlet", "tries": 224, "path": "The lowest found. A lower one may exist.", "stages": [{"saddle_between": "the reactants' complex and the product, by descents on the potential, whose saddle is like this one", "imaginary_mode_cm-1": "1327i", "enthalpy_over_the_free_reactants_at_298_K_kJ_mol": {"ωB97M-V": 35.1, "PW6B95-D3(BJ)": 27.0, "PBE0-D3(BJ)": 29.7, "r²SCAN-D4": 21.7, "range": "13.4 kJ/mol, 47% of their mean size", "signs": "agree"}, "of_which_zero_point_kJ_mol": -3.5, "entropy_at_298_K_J_mol_K": -218.2, "parting": ["H–O 1.27 Å, order 0.36"], "forming": ["Mo–O 2.14 Å, order 0.54", "H–O 1.16 Å, order 0.54"], "other_bonds_between_the_two": ["Mo–O 2.48 Å, order 0.22"], "charge_on_the_first_reactants_atoms_e": 0.02, "structure_Å": "Mo 0.00 0.00 0.00; Br -1.13 -1.73 -1.33; Br 2.17 -0.10 -1.02; O 0.28 -0.91 1.34; O -0.10 1.66 0.63; O -2.03 0.63 0.26; H -1.26 1.59 0.57; Si -3.43 0.54 -0.61; H -4.03 -0.81 -0.54; H -4.34 1.56 -0.06; O -3.13 0.93 -2.17; Si -1.80 1.10 -3.10; H -1.88 2.38 -3.84; H -1.62 -0.04 -4.00; O -0.46 1.23 -2.10; H -0.04 2.10 -2.05"}]}], "rates": {"°C": [100, 200, 300, 400], "log10_rate_constant_cm3_per_molecule_and_s": {"ωB97M-V": [-22.2, -21.1, -20.4, -19.8], "PW6B95-D3(BJ)": [-21.1, -20.2, -19.6, -19.2], "PBE0-D3(BJ)": [-21.4, -20.5, -19.9, -19.4], "r²SCAN-D4": [-20.3, -19.7, -19.2, -18.8], "range": [1.9, 1.4, 1.2, 1.0]}, "ωB97M-V_log10_chance_per_collision": [-12.6, -11.6, -10.9, -10.3], "ωB97M-V_limited_at_300_°C_by": "a saddle", "ωB97M-V_tunnelling_factor_at_the_highest_saddle": [3.4, 2.1, 1.6, 1.4]}, "doubts": ["Some of these results are doubtful; see the notes after them."], "notes_on_the_results": {"doubts": ["In the product the new group has bent back and binds the metal again (Mo–O 2.55 Å, order 0.22), which lowers its enthalpy and entropy. A surface may not allow that, unless it's by a neighbouring group of the site itself.", "The proton passes straight from the first OH. ", "The highest saddle is also held by another of the model's groups (Mo–O 2.48 Å, order 0.22). Unless that is a neighbouring group of the site itself, a surface may not offer it, so the saddle may lie too low."]}, "run_times": ["search over shapes, conformers and spins, with the learned potential OrbMol-v2, 3 runs (5 to 16 atoms): 17 to 66 s each on 4 vCPUs (AMD EPYC, Intel Xeon).", "ωB97X-D3(BJ) relaxations and vibrations, and single points in four functionals, in PySCF, 2 runs (5 to 11 atoms): 267 to 280 s each on 8 vCPUs (AMD EPYC).", "ωB97X-D3(BJ) relaxations and vibrations, and single points in four functionals, in PySCF (16 atoms): 2,567 s on 16 vCPUs (AMD EPYC).", "search for a reaction's path, with the learned potential OrbMol-v2, 2 runs (16 atoms): 379 to 422 s each on 16 vCPUs (AMD EPYC).", "ωB97X-D3(BJ) saddle search and vibrations, and single points in four functionals, in PySCF (16 atoms): 1,709 s on 16 vCPUs (AMD EPYC).", "ωB97X-D3(BJ) relaxation of a complex, its vibrations, and single points in four functionals, in PySCF (16 atoms): 2,988 s on 16 vCPUs (Intel Xeon)."]}